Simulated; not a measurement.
{"formula": "Mg3Au2Al7", "space_group": "R-3m", "property": "orbital make-up of the electronic states", "method": {"name": "r²SCAN, with Löwdin's projections of the states", "program": "our DFT code", "known_error": "In our tests on 61 crystals, our DFT code and VASP agreed within 0.05 eV on a centre and 1 point on a share nine times in ten, but another choice of orbitals often changes a share by 10 to 60% of itself, and typically moves a centre by 0.1 eV, or by 0.3 for an early metal's d and 0.7 for a metal's p."}, "notes": ["Our DFT code projects the states on free atoms' orbitals, made orthogonal by Löwdin's method, and our own script averages over energy, so counts and shares are approximate.", "A shell's centre is the mean energy of the middle 80% of its filled states, over all its element's atoms, and its marks are the means around their 10% and 90% points. Its count includes its share of the bonds, so a formally empty shell has one too.", "Energies are from the Fermi level, and states are counted down to −12 eV, or −17 for Al 3p. A shell may have gaps between its marks, so its centre is a mean and needn't be a level. Weight in a distant band can pull a mark far out, and the centre too.", "Densities of states are of both spins, and are converged to about 5%, except beside narrow peaks and in dips. Those at the Fermi level are averaged over about 0.1 eV, so beside a steep edge they take in its tail.", "These states are calculated without spin–orbit coupling, which would split Au 5d."], "caution": "Some of these results are doubtful; see the notes after them.", "structure": {"cell": {"a": 5.465, "c": 25.369}, "sites": [["Mg", "3a", 0, 0, 0], ["Mg", "6c", 0, 0, 0.1421], ["Au", "6c", 0, 0, 0.3347], ["Al", "3b", 0, 0, 0.5], ["Al", "18h", 0.1638, 0.8362, 0.2495]], "relaxed_in": "r²SCAN", "starting_structure": "a guess, made by putting other elements into a known structure and scaling its cell"}, "values": {"filled_shells": {"Au 5d": {"electrons_per_atom": 9.6, "centre_eV": -6.0, "lower_mark_eV": -7.3, "upper_mark_eV": -4.2}, "Al 3p": {"electrons_per_atom": 2.6, "centre_eV": -3.99, "lower_mark_eV": -8.2, "upper_mark_eV": -0.8}}, "states_at_the_fermi_level_per_eV_per_atom": 0.3, "mean_states_per_eV_per_atom_in_ranges_from_the_fermi_level": {"−1.5 to 0 eV": 0.34, "−0.3 to 0 eV": 0.3, "0 to 0.3 eV": 0.29, "0 to 1.5 eV": 0.36}, "shares_at_the_fermi_level_percent": {"Al 3p": 51, "Au 5d": 4, "the rest": 45}, "states_at_the_fermi_level_per_eV_per_atom_of_its_element": {"Au 5d": 0.067, "Al 3p": 0.26}}, "ground_state": {"method": "r²SCAN", "program": "our DFT code", "energy_above_hull_meV_per_atom": 131, "magnetic_order": "none"}, "notes_on_the_results": {"notes": ["Within 1.5 eV of the Fermi level the density of states, per eV and atom and averaged over about 0.1 eV, is highest (0.41) at +0.75 eV. Within 1.5 eV of the Fermi level it is lowest (0.29) at −0.15 eV.", "The rest of the states lies in shells that aren't named, such as most elements' outer s, or in no orbital, as between the atoms. At the Fermi level it is so large that the named shells are a poor description. Most metals' empty p shells aren't projected on, so their neighbours' counts and shares take in part of that weight."]}, "run_times": {"this_property": ["Our DFT code, r²SCAN single point with density of states (12 atoms, 8×8×8 k-mesh, 14×14×14 k-mesh for the density of states): 19 s on 16 vCPUs (AMD EPYC)."]}}